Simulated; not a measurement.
{"series": "Thermal ALD from Co(CO)3(NO) and SiH2I2", "what_changes": "the film or its face", "about": "These values are gathered from the members' own records, and the series may have further members that aren't given here. A pair of members is compared in the methods that have both. The methods disagree on it if two put it in opposite orders, each by more than any stated margin, and it's otherwise too close to tell if one is within that margin. Signs are counted likewise. A percentage is null where the mean size is within the margin. Agreement between methods doesn't show that they're right.", "quantities": [{"quantity": "the width of the film's window of self-limited growth up to 400 °C, in K (25 for each temperature in it)", "methods_and_checks": ["Our own mean-field simulations of thermal ALD on one face of the film, every 25 °C from 50 to 650 °C, with rate constants from plane-wave DFT: rev-vdW-DF2's structures and vibrations, and each functional's single points. Doses are 10 Pa of the precursor for 2 s and 100 Pa of each co-reactant for 10 s. optB88-vdW is close kin to rev-vdW-DF2, and RPBE has no dispersion, which can give a molecule a false barrier to landing. The model has only the film's own surface and buries free carbon only where a quantity says so, so it can miss the decomposition that ends a real window. It assumes that by-products never return, so that an uphill cycle can run, that a dose of Si or B limits itself, and that just one layer of a compound film can react in a cycle, and mixes freely. It also assumes that H and a co-reactant's own species don't crowd the precursor's, though in DFT's layers they do. Many windows rest on that, so a note gives rev-vdW-DF2's value with shared crowding where it differs. Each cycle has its own list of steps, whose choice can change a carbon-bearing precursor's growth hundreds of times, and decide whether there is any. A full layer can jam, since a step's products need their whole size in it, which can give a false lack of growth. Growth can be very sensitive to those sizes: making one residue 7% smaller cut one cycle's a hundredfold, and giving fragments that differ only in H their own sizes, in place of one, moved some onsets by over 200 K, in several functionals alike. Growth counts as the film's where it's near its composition, the precursor doesn't go on depositing with its residues, and no one foreign solid stays favoured, with over one atom a nm² of its foreign elements on the face, through all the doses (in unlimited growth, the precursor's) of the last cycle, or of most of the last ones where they swing. One usually is after some dose, so a real film may be impure. Growth doesn't count as self-limited where a longer dose of the precursor, or of a co-reactant with Al or Zn, was found to raise the deposit steeply, to several layers. All four functionals put every checked deposition from a halide, a carbonyl or RuO4 too far uphill, by about half of its enthalpy's mean size, so a lack of growth, or etching, may be false even where they agree. This model missed our pass mark against published processes (70% of each outcome right, and temperatures within 50 K, better than guessing their median and 75% in order). So did an earlier version, whose cases guided its changes. It ran at its own doses, on flat faces, and is fitted to no case, but wasn't built blind to any. Growth counted, self-limited or not, at any temperature that the paper tried, unless one foreign solid stayed favoured. The figures are rev-vdW-DF2's. Its new cases are too few for a pass. Of 6 processes that grew the metal, it grew it in 3, but all of those are just old cases with one more dose. In 6 that grew an oxide or a nitride, it grew no metal, but nothing else either. For 7 precursors, its temperatures of decomposition were a mean 219 K from the published ones (42% of the absolute temperature; +162 K with its sign), or 120 K (23%; +40 K) if their carbon can become graphite, against 85 K for guessing their median. Many of the published ones are only upper bounds, and one is disputed. On the old cases, which are no test of the changes, it grew the metal in 19 of the 24 that did (RPBE in 4, and rev-vdW-DF2 in 2 if every adsorbate crowds every other), and wrongly in 3 of the 11 that didn't. It was off by 78 K (16%; +58 K) in 18 lowest reported temperatures of growth, against 47 K for guessing, and by 267 K (50%; +255 K) in 8 of decomposition, or 126 K (24%; +37 K) with graphite, against 86 K. Temperatures outside 50 to 650 °C count as those ends, and without graphite 9 of the 15 precursors didn't decompose below 650 °C. Most of the processes that grew the metal burn the ligands of Ru, Rh or Ir, and none confirms the model's growth from a chloride, or of a silicide or an aluminide. The model also missed our pass mark on published processes for Co, Cu, Ni, Pt, W and four nitrides, with no silicide or aluminide among them. They were listed beforehand, but the model was then changed after runs on closely related cycles, and a few weren't calculated. In rev-vdW-DF2 it grew the metal in 13 of 15 that did (7 if every adsorbate crowds every other, and 4 in RPBE), though two of those were only a Cu precursor's own decomposition. The count stayed at 13 until more of nitrogen's steps were added, which made it 14, but that came after these results had been seen, so the gain is no test. It grew the metal in just 2 of 12 more that had been set aside as poorer tests. It grew a conducting nitride in 2 of 10 that did, and only from 450 °C. Of 28 that gave an oxide, another nitride or nothing, it wrongly grew the conductor in 11 (4 with that crowding), and nothing in 14. With O₂ or O₃ as the only co-reactant, all 12 processes of Co, Cu, Ni and W really gave oxides, but it gave the metal in 7. It was off by a mean 122 K (23% of the absolute temperature; +89 K with its sign) in 11 lowest reported temperatures of growth, most of all on the nitrides, against 79 K for guessing their median. In 11 temperatures of decomposition, many only bounds and none on Cu or Ni, it was off by 264 K (51%; +264 K), or 135 K (26%; +84 K) with graphite, against 66 K. Those figures count as 650 °C the 2 that didn't grow below that, and the 7 that didn't decompose (1 with graphite)."], "members": [{"member": "CoSi(100)", "note": "Any metal from the precursor by itself grows at this compound face's rates, though it would soon cover the face, so such growth may be false. The precursor's carbon has no sink in the model's main runs, so any that stays shuts the face, and limits the growth by assumption. A lack of deposition by the precursor alone, or a window's upper end, is therefore no sign that it's stable. In the other limit, if its carbon can also become graphite with no barrier, which may be too easy, the precursor alone first goes on depositing at 200 °C in rev-vdW-DF2. Only bare C atoms and chains become graphite, so any other fragments can jam the face, and delay that by over 100 K. Growth counts as self-limited at 225 °C in rev-vdW-DF2; 375 to 450 °C in optB88-vdW, but may not be saturated, since at up to 100 K less the deposit rises steeply with a longer dose. In rev-vdW-DF2 at 200 to 400 °C a dose converts or removes nearly all of the main solid in the one layer within reach, so with a deeper reach it might go on. Near or below the simulated amounts of N* and O*, DFT's layers rebuild the face or react, so their saturation is unsure, and a real face may go on reacting.", "rev-vdW-DF2": 0.0, "r²SCAN+rVV10": 0.0, "optB88-vdW": 0.0, "RPBE": 0.0}, {"member": "CoSi₂(110)", "note": "The precursor's carbon has no sink in the model's main runs, so any that stays shuts the face, and limits the growth by assumption. A lack of deposition by the precursor alone, or a window's upper end, is therefore no sign that it's stable. In the other limit, if its carbon can also become graphite with no barrier, which may be too easy, the precursor alone still stops up to 650 °C in rev-vdW-DF2. Other residues, or fragments that don't reach bare C, can still shut the face, so that is no sign of stability either. Near or below the simulated amounts of N* and O*, DFT's layers rebuild the face or react, so their saturation is unsure, and a real face may go on reacting.", "rev-vdW-DF2": 0.0, "r²SCAN+rVV10": 0.0, "optB88-vdW": 0.0, "RPBE": 0.0}, {"member": "CoSi₂(111)", "note": "The precursor's carbon has no sink in the model's main runs, so any that stays shuts the face, and limits the growth by assumption. A lack of deposition by the precursor alone, or a window's upper end, is therefore no sign that it's stable. In the other limit, if its carbon can also become graphite with no barrier, which may be too easy, the precursor alone still stops up to 650 °C in rev-vdW-DF2. Other residues, or fragments that don't reach bare C, can still shut the face, so that is no sign of stability either. Near or below the simulated amounts of N* and O*, DFT's layers rebuild the face or react, so their saturation is unsure, and a real face may go on reacting.", "rev-vdW-DF2": 0.0, "r²SCAN+rVV10": 0.0, "optB88-vdW": 0.0, "RPBE": 0.0}], "agreement": {"margin": 25.0, "all methods but RPBE": {"on_each_member's_sign": {"agree": 0, "disagree": 0, "too_close_to_tell": 3}, "on_each_pair's_order": {"agree": 0, "disagree": 0, "too_close_to_tell": 3}}, "all methods": {"on_each_member's_sign": {"agree": 0, "disagree": 0, "too_close_to_tell": 3}, "on_each_pair's_order": {"agree": 0, "disagree": 0, "too_close_to_tell": 3}}, "r²SCAN+rVV10 against rev-vdW-DF2": {"on_each_member's_sign": {"agree": 0, "disagree": 0, "too_close_to_tell": 3}, "on_each_pair's_order": {"agree": 0, "disagree": 0, "too_close_to_tell": 3}, "mean_difference": 0.0, "mean_absolute_difference_as_percent_of_the_mean_size": null, "mean_absolute_difference_in_changes_between_members_as_percent_of_their_mean_size": null}, "optB88-vdW against rev-vdW-DF2": {"on_each_member's_sign": {"agree": 0, "disagree": 0, "too_close_to_tell": 3}, "on_each_pair's_order": {"agree": 0, "disagree": 0, "too_close_to_tell": 3}, "mean_difference": 0.0, "mean_absolute_difference_as_percent_of_the_mean_size": null, "mean_absolute_difference_in_changes_between_members_as_percent_of_their_mean_size": null}, "RPBE against rev-vdW-DF2": {"on_each_member's_sign": {"agree": 0, "disagree": 0, "too_close_to_tell": 3}, "on_each_pair's_order": {"agree": 0, "disagree": 0, "too_close_to_tell": 3}, "mean_difference": 0.0, "mean_absolute_difference_as_percent_of_the_mean_size": null, "mean_absolute_difference_in_changes_between_members_as_percent_of_their_mean_size": null}}}]}